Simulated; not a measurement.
{"film": "amorphous In–Ga oxide (In:Ga = 1:1)", "defect": "one added Cl", "series": "Added Cl atoms in amorphous In–Ga oxide (In:Ga = 1:1), from site to site", "method": "Plane-wave PAW DFT in our DFT code, at the one k-point (¼, ¼, ¼) and at the film's own fixed lattice. r²SCAN found the structures, with the middle of a smooth cutoff at 330 eV in the searches and then at 540 eV. HSE06, DD-PBE0 and HISS are single points at those structures, at 510 eV. DD-PBE0 has 1/ε∞ = 0.275 of exact exchange, by the film's calculated ε∞, and HISS is a double range-separated hybrid. An even number of electrons was relaxed without spin, and then tested for a lower magnetic state in r²SCAN, but not in the hybrids. \"HSE06, relaxed\" is no single point, but has each structure converged again in HSE06. At each charge DFT relaxed starting structures about the site. Where a first round of those gave a form of the wanted sort, with an even number of electrons, a learned potential proposed more. The lowest form of that sort was taken, which needn't be the lowest in the cell. Where hops were searched, it then settled, step by step, into any lower minimum that it reaches with its charge kept, either over less than 0.2 eV or, if that minimum is no hop away, by a way no higher than its lowest hop. The film wasn't annealed about it. Only the ion Cl⁻ was searched, between the film's atoms or in the place of an O that it pushes out. The first starts lay within about 3.5 Å of the chosen O, and were followed wherever they relaxed to. A hop moves the defect by over 1.5 Å, or changes which anions are bonded to each other. It keeps its charge all the way, and in r²SCAN has a barrier back of at least 0.15 eV. Ways on which the charge leaves for a band weren't aimed at, and don't count. A move of under 2.5 Å counts only if the ion both loses a metal and gains one. Changing places with an O was hardly searched. A hop may only cross the void that it's in, and leaving that can take several times as much, so the lowest doesn't show how mobile it is. A hop's barrier is r²SCAN's highest saddle over the start, with no zero-point energy or correction for images. Where it has several, those within 0.1 eV of that one were tested too, and some lower ones, as where its prefactor is large. Its rate adds the waiting time over any of them that lengthens the wait by a quarter or more in some method. An untested one may still be the slowest. A rate is along that one way, and counts no time in any minimum but the start. A hop's end may fall further. A single hop may be undone, so these aren't the activation energies of diffusion. Climbing-image nudged elastic bands (NEBs) ran towards the likeliest neighbouring minima. A saddle was sought at each hump, and any that converged was relaxed down both sides, until saddles, or NEBs with no hump, joined the two ends, or a few rounds had run. The lowest hops found are given, with each sort of end in turn. Rates are from harmonic transition-state theory with quantum modes and no thermal expansion, times Skodje and Truhlar's tunnelling factor for a parabolic barrier. A prefactor is one saddle's rate divided by exp(−barrier/kT), so it includes the zero-point energy, which the barrier leaves out. Every method's rate has r²SCAN's prefactor, in which any other mode within 15 cm⁻¹ of zero counts as 15. The modes are the whole cell's, at the lower cutoff. Structures and charges are r²SCAN's. A way that was still unjoined after a few rounds of NEBs was dropped, unless those put it under every joined hop, in which case more were run. In, Ga and Zn count as bonded to O, F or N within 2.65, 2.35 and 2.5 Å, and to Cl within 0.35 more. Two anions are bonded within 2.1 Å, or 2.3 with Cl. A metal's count of O leaves out an added O₂. Its bond to O is broken or made if it passes that length by 0.15 Å on both sides.", "film's_making": "The film is modelled by 8 cubic, periodic and stoichiometric cells of 180 atoms, with no surface and no hydrogen of their own. A learned potential cooled each from a melt, at 10 K/ps from 1,900 to 700 K, at no pressure. r²SCAN relaxed the cells to zero pressure, though a cube keeps a shear stress of about 1 GPa, and aged them: it put a vacancy (neutral, and +2) or a proton at each O, or a hydride beside each metal atom, relaxed, undid that and relaxed again, and kept any form that was over 0.04 eV lower with no O–O or metal–metal bond. A wider search can still find lower ones. A sputtered or ALD film isn't made so, and its structure may differ.", "known_errors": "At 14 sites of seven such defects in two compositions, r²SCAN's search was repeated with about twice the starts and paths. Two, of F and Cl in an O's place, found lower starts and hadn't ended. Of the others' 14 lowest barriers, eight stayed within 0.05 eV, and six fell, by 3 to 23%, so a lower hop is often missed. Converged again in cells four times as large, in r²SCAN at the lower cutoff, 13 barriers moved by 0.06 eV (root mean square; 4% of their mean), and one of them by about 20%. Another, which moves 26 atoms, didn't converge there. At the same structures, 94 r²SCAN barriers, none of them O₂'s, differed in VASP by 0.05 eV (root mean square; 4% of their mean), and the oxide ion's by 9%. Against the RPA at the same structures, 131 barriers of F, Cl, N₂ and the oxide ion differed by 8% in r²SCAN, 4% in HSE06, 5% in DD-PBE0 and 14% in HISS (root mean squares, over their mean of 1.3 eV). These defects' prefactors weren't tested, and nor was the harmonic approximation.", "lab_check": "We know of no measured barrier or rate that is surely this defect's, so these values are unchecked.", "cell": {"atoms": "In36 Ga36 O108", "side_Å": 13.2, "film's_density_g/cm³": 6.02}, "site": "cell 3, site 111, an O that was chosen at random, apart from its cell's others", "charges": [{"charge": "−1", "start": {"it_is": "a chloride ion", "its_anions": [{"atom": "Cl", "its_metals_(and_how_many_O_each_has)": "In at 2.47 Å (5 O), In at 2.80 Å (5 O)", "Bader_charge_e": -0.65}]}, "search": "21 relaxations at neighbouring places, 35 NEBs and 32 saddles, some of which may be the same", "hops": [{"hop": "Cl moves to another place", "its_move_Å": 4.75, "its_metals": {"kept": "none", "lost": "In2", "gained": "In2Ga"}, "saddles_on_the_way": 3, "film's_change": {"furthest_move": "Cl by 4.75 Å", "move_over_0.5_Å": "1 Cl, 6 In and 18 O", "bonds_broken": "11 In–O and 2 Ga–O", "bonds_made": "12 In–O and 3 Ga–O"}, "saddle": {"its_unstable_mode_moves_most": "Cl", "its_anions": [{"atom": "Cl", "its_metals_(and_how_many_O_each_has)": "Ga at 2.28 Å (4 O), In at 2.42 Å (5 O)", "Bader_charge_e": -0.66}], "atoms_within_3.5_Å_of_the_moving_Cl_xyz": "Cl 0.00 0.00 0.00; Ga -1.87 0.49 1.22; In 1.33 0.38 -1.98; O -0.86 -0.61 2.36; O 2.39 -1.06 -0.29; Ga 1.14 -2.32 -0.77; O 0.18 -1.60 -2.24; O -1.44 2.28 0.72; O 0.92 2.36 -1.29; O -2.87 -0.46 -0.01; In -1.95 -1.81 -1.54; O 0.46 -2.95 0.78; Ga -0.90 2.80 -0.97; In 0.74 -1.97 2.68", "imaginary_wavenumber_cm⁻¹": 96}, "end": {"it_is": "a chloride ion", "its_anions": [{"atom": "Cl", "its_metals_(and_how_many_O_each_has)": "Ga at 2.42 Å (4 O), In at 2.55 Å (5 O), In at 2.71 Å (5 O)", "Bader_charge_e": -0.66}]}, "end_over_the_start_eV": {"r²SCAN": 0.35, "HSE06": 0.23, "DD-PBE0": 0.21, "HISS": 0.14, "HSE06, relaxed": 0.23}, "barrier_eV": {"r²SCAN": 1.83, "HSE06": 1.7, "DD-PBE0": 1.69, "HISS": 1.62, "HSE06, relaxed": 1.74}, "barrier's_range_across_methods": {"eV": 0.21, "percent_of_their_mean": 12}, "repeats": [{"method": "Exact exchange with RPA correlation in our DFT code, on r²SCAN's orbitals, with a screening cutoff of 200 eV and at the same k-point and structures. The program warns of so coarse a mesh, but in one InGaZnO₄ cell a 2×2×2 one moved a level and two barriers of vacancies or H by under 0.01 eV (about 1% of a barrier).", "barrier_eV": 1.72}], "zero-point_change_eV": 0.04, "rates": {"100 °C": {"prefactor_THz": 1.0, "log10_of_the_rate_per_second": {"r²SCAN": -12.7, "HSE06": -11.0, "DD-PBE0": -10.8, "HISS": -9.9, "HSE06, relaxed": -11.4}, "range_in_decades": 2.8}, "250 °C": {"prefactor_THz": 1.3, "log10_of_the_rate_per_second": {"r²SCAN": -5.5, "HSE06": -4.3, "DD-PBE0": -4.1, "HISS": -3.5, "HSE06, relaxed": -4.6}, "range_in_decades": 2.0}, "400 °C": {"prefactor_THz": 1.4, "log10_of_the_rate_per_second": {"r²SCAN": -1.5, "HSE06": -0.6, "DD-PBE0": -0.5, "HISS": 0.0, "HSE06, relaxed": -0.8}, "range_in_decades": 1.5}}, "notes": ["Much of the cell rearranges on the way, so its barrier and prefactor may depend strongly on the cell's size."]}, {"hop": "Cl moves to another place", "its_move_Å": 4.19, "its_metals": {"kept": "none", "lost": "In2", "gained": "In2"}, "saddles_on_the_way": 2, "film's_change": {"furthest_move": "Cl by 4.19 Å", "move_over_0.5_Å": "1 Cl, 12 O, 5 In and 1 Ga", "bonds_broken": "9 In–O and 2 Ga–O", "bonds_made": "6 In–O and 3 Ga–O"}, "saddle": {"its_unstable_mode_moves_most": "Cl", "its_anions": [{"atom": "Cl", "its_metals_(and_how_many_O_each_has)": "In at 2.40 Å (5 O), In at 2.45 Å (6 O), In at 2.62 Å (5 O)", "Bader_charge_e": -0.59}], "atoms_within_3.5_Å_of_the_moving_Cl_xyz": "Cl 0.00 0.00 0.00; In -1.84 1.54 -0.03; In 1.07 1.21 -1.84; O 1.48 -1.38 1.64; In 1.27 -2.27 -0.31; O 0.55 2.57 -0.08; O -2.28 -0.09 1.44; O -0.90 -2.55 -0.05; O 2.42 -0.60 -1.28; O -0.89 1.15 -2.60; Ga -2.34 -1.84 0.91", "imaginary_wavenumber_cm⁻¹": 83}, "end": {"it_is": "a chloride ion", "its_anions": [{"atom": "Cl", "its_metals_(and_how_many_O_each_has)": "In at 2.44 Å (5 O), In at 2.83 Å (5 O)", "Bader_charge_e": -0.66}]}, "end_over_the_start_eV": {"r²SCAN": 0.53, "HSE06": 0.36, "DD-PBE0": 0.33, "HISS": 0.2, "HSE06, relaxed": 0.38}, "barrier_eV": {"r²SCAN": 1.95, "HSE06": 1.76, "DD-PBE0": 1.74, "HISS": 1.68, "HSE06, relaxed": 1.76}, "barrier's_range_across_methods": {"eV": 0.27, "percent_of_their_mean": 15}, "zero-point_change_eV": 0.05, "rates": {"100 °C": {"prefactor_THz": 0.8, "log10_of_the_rate_per_second": {"r²SCAN": -14.5, "HSE06": -11.9, "DD-PBE0": -11.6, "HISS": -10.8, "HSE06, relaxed": -11.9}, "range_in_decades": 3.6}, "250 °C": {"prefactor_THz": 1.1, "log10_of_the_rate_per_second": {"r²SCAN": -6.8, "HSE06": -4.9, "DD-PBE0": -4.7, "HISS": -4.2, "HSE06, relaxed": -4.9}, "range_in_decades": 2.6}, "400 °C": {"prefactor_THz": 1.3, "log10_of_the_rate_per_second": {"r²SCAN": -2.5, "HSE06": -1.1, "DD-PBE0": -0.9, "HISS": -0.5, "HSE06, relaxed": -1.1}, "range_in_decades": 2.0}}, "notes": ["Much of the cell rearranges on the way, so its barrier and prefactor may depend strongly on the cell's size."]}], "barriers_of_the_other_hops_that_were_found,_in_r²SCAN_at_the_lower_cutoff_eV": [2.16, 2.25]}], "note_on_the_runs": "A run of rough relaxations has up to four, with the time of all and the steps of the longest.", "run_times": ["rough r²SCAN relaxations of a search, in our DFT code, 6 runs (181 atoms): 354 to 1,271 s each on 4 vCPUs (AMD EPYC).", "rough r²SCAN bands, with their saddles and descents, in our DFT code, 35 runs (181 atoms): 444 to 9,987 s each on 4 vCPUs (AMD EPYC, Intel Xeon).", "r²SCAN saddle search and single point, in our DFT code, 2 runs (181 atoms): 526 to 544 s each on 8 vCPUs (Intel Xeon).", "single points in HSE06, DD-PBE0, HISS, with the search for lower states, in our DFT code, 4 runs (181 atoms): 47 to 60 s each on one H100.", "HSE06 saddle search and single point, in our DFT code, 2 runs (181 atoms): 34 to 37 s each on one H100.", "r²SCAN relaxation and single point, in our DFT code, 2 runs (181 atoms): 191 to 607 s each on 8 vCPUs (AMD EPYC, Intel Xeon).", "HSE06 relaxation and single point, in our DFT code, 2 runs (181 atoms): 25 to 26 s each on one H100.", "the whole cell's rough r²SCAN force constants, by finite differences, in our DFT code, 3 runs (181 atoms): 224 to 257 s each on one H100.", "single point with r²SCAN, then the RPA, in our DFT code, 2 runs (181 atoms): 323 to 328 s each on one H100."]}